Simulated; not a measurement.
{"material": "amorphous Si₉₄Ti₆ oxynitride with 12% N", "family": "silicate, aluminate and oxynitride glasses", "design": {"Al": 0, "Mg": 0, "Sr": 0, "La": 0, "Y": 0, "Sc": 0, "Ta": 0, "Ti": 6, "nitrogen": 12}, "nominal_atomic_percent": {"Si": 32.56, "Ti": 2.08, "O": 57.52, "N": 7.84}, "method": "One small cell of this glass, which a learned potential quenched from the melt. r²SCAN in the DFT code relaxed the atoms without spin, in a cell whose volume the potential had set, and HSE06 was run on the result. A gap lies between a cell's highest filled and lowest empty levels at Γ, so tail and defect states count. The formation energy is from the elements' crystals and O₂ and N₂ molecules, with no correction. The quench is many orders of magnitude faster than any real melt's, and the glass has no hydrogen or pores, so a deposited film may be denser or lighter. This composition may crystallise, unmix or lose nitrogen when it is really melted.", "check_against_measurements": "None of these values has been checked against measurements.", "atoms_in_the_cell": {"N": 6, "O": 45, "Si": 26, "Ti": 1}, "shows_crystalline_order": false, "formation_energy_ev_per_atom": -2.64, "r2scan_gap_ev": 1.712, "hse06_gap_ev": 2.845, "relaxation": {"converged": true, "steps": 8, "energy_change_ev": -0.135, "largest_force_left_ev_per_angstrom": 0.046}, "structure_from_the_learned_potential": {"cubic_cell_side_angstrom": 10.423, "positions_angstrom": {"N": [[5.141, 1.763, 1.428], [9.763, 7.69, 2.86], [10.171, 4.503, 7.629], [4.013, 6.497, 1.744], [1.923, 0.215, 9.564], [8.076, 5.086, 6.529]], "O": [[0.704, 1.869, 7.673], [5.719, 5.654, 7.587], [6.318, 1.649, 5.03], [6.125, 9.572, 5.836], [5.87, 4.299, 5.285], [5.522, 2.675, 7.338], [7.884, 5.845, 9.082], [1.172, 8.516, 0.787], [0.574, 8.328, 5.283], [3.067, 5.904, 9.701], [9.699, 3.411, 5.163], [8.946, 5.267, 1.361], [7.801, 3.244, 8.62], [2.827, 4.584, 3.819], [3.913, 2.572, 5.214], [2.14, 3.647, 8.853], [3.306, 3.735, 0.822], [3.498, 8.432, 10.179], [6.273, 1.158, 9.328], [10.255, 5.911, 4.961], [6.991, 6.687, 2.352], [1.897, 3.874, 6.26], [0.234, 4.083, 2.789], [9.867, 10.265, 1.601], [0.937, 4.859, 0.404], [9.8, 0.124, 5.117], [9.4, 1.851, 3.17], [7.395, 10.141, 3.61], [6.677, 8.035, 7.991], [0.263, 9.748, 7.516], [5.678, 9.86, 1.076], [7.812, 1.133, 0.957], [5.532, 3.588, 9.895], [5.547, 6.768, 10.031], [1.937, 6.972, 3.589], [9.664, 0.625, 9.509], [5.656, 4.403, 1.995], [3.034, 10.207, 1.621], [6.6, 7.026, 5.524], [8.853, 7.871, 0.631], [4.777, 6.23, 3.933], [8.58, 8.619, 6.333], [1.498, 2.337, 4.185], [4.79, 10.4, 3.593], [9.88, 2.701, 0.7]], "Si": [[8.532, 6.764, 1.836], [8.5, 4.643, 8.14], [3.251, 6.076, 3.28], [0.419, 7.185, 4.152], [1.108, 3.432, 7.635], [6.267, 2.688, 8.756], [6.994, 8.334, 6.422], [6.457, 6.593, 8.727], [2.573, 3.373, 4.868], [5.523, 5.974, 2.466], [10.182, 4.21, 1.268], [9.636, 4.808, 5.967], [9.355, 1.168, 0.546], [4.886, 3.376, 0.972], [4.526, 0.235, 2.006], [3.991, 6.953, 0.103], [2.388, 9.532, 0.234], [0.641, 0.505, 8.596], [5.421, 2.803, 5.726], [0.01, 2.896, 3.843], [10.127, 8.596, 1.378], [10.031, 9.298, 6.145], [6.504, 5.518, 6.141], [6.294, 0.842, 0.498], [2.381, 4.528, 10.163], [6.104, 0.118, 4.537]], "Ti": [[9.115, 0.126, 3.476]]}}, "structure_relaxed_by_dft": {"cubic_cell_side_angstrom": 10.423, "positions_angstrom": {"N": [[5.144, 1.763, 1.414], [9.81, 7.609, 2.849], [10.168, 4.511, 7.653], [4.021, 6.513, 1.732], [1.848, 0.206, 9.571], [8.085, 5.116, 6.54]], "O": [[0.686, 1.888, 7.663], [5.736, 5.654, 7.589], [6.267, 1.638, 5.059], [6.054, 9.556, 5.848], [5.883, 4.285, 5.314], [5.518, 2.672, 7.368], [7.872, 5.84, 9.106], [1.201, 8.496, 0.83], [0.592, 8.263, 5.335], [3.04, 5.922, 9.698], [9.686, 3.397, 5.207], [8.953, 5.251, 1.332], [7.817, 3.249, 8.612], [2.831, 4.589, 3.823], [3.892, 2.587, 5.25], [2.146, 3.636, 8.864], [3.324, 3.755, 0.822], [3.502, 8.454, 10.144], [6.32, 1.157, 9.351], [10.285, 5.867, 4.959], [7.012, 6.695, 2.326], [1.871, 3.902, 6.269], [0.219, 4.082, 2.809], [9.878, 10.258, 1.613], [0.95, 4.846, 0.428], [9.887, 0.047, 4.952], [9.343, 1.911, 3.194], [7.35, 10.147, 3.656], [6.709, 8.029, 7.976], [0.218, 9.792, 7.452], [5.701, 9.866, 1.091], [7.835, 1.103, 1.009], [5.562, 3.582, 9.906], [5.534, 6.781, 10.019], [1.971, 6.975, 3.604], [9.611, 0.635, 9.462], [5.681, 4.415, 1.979], [3.049, 10.215, 1.588], [6.6, 7.024, 5.52], [8.873, 7.887, 0.651], [4.805, 6.189, 3.91], [8.549, 8.662, 6.243], [1.484, 2.35, 4.208], [4.756, 10.403, 3.593], [9.897, 2.678, 0.7]], "Si": [[8.561, 6.751, 1.825], [8.499, 4.659, 8.144], [3.274, 6.078, 3.277], [0.455, 7.151, 4.176], [1.104, 3.443, 7.653], [6.296, 2.683, 8.774], [6.976, 8.339, 6.403], [6.458, 6.599, 8.723], [2.553, 3.392, 4.885], [5.538, 5.983, 2.434], [10.188, 4.187, 1.277], [9.643, 4.81, 5.996], [9.366, 1.152, 0.513], [4.9, 3.385, 0.969], [4.528, 0.234, 1.996], [3.975, 6.97, 0.084], [2.381, 9.538, 0.214], [0.613, 0.513, 8.567], [5.402, 2.807, 5.764], [0.001, 2.907, 3.883], [10.16, 8.579, 1.406], [10.026, 9.292, 6.087], [6.505, 5.526, 6.144], [6.314, 0.841, 0.516], [2.389, 4.529, 10.164], [6.048, 0.115, 4.563]], "Ti": [[9.038, 0.191, 3.417]]}}, "run_times": ["a learned potential's quench at 7 K/ps in LAMMPS, 4 melts to a run, 4 runs (396 to 404 atoms): 4,677 to 4,785 s each on 4 vCPUs (AMD EPYC).", "a learned potential's quench of 6 small cells in LAMMPS (78 atoms): 221 s on 4 vCPUs (AMD EPYC).", "r²SCAN relaxation, 6 runs (78 atoms): 29 to 72 s each on 16 vCPUs (AMD EPYC, Intel Xeon).", "r²SCAN single point, 6 runs (78 atoms): 8 to 29 s each on 16 vCPUs (AMD EPYC, Intel Xeon).", "HSE06 single point, 6 runs (78 atoms): 29 to 124 s each on 16 vCPUs (AMD EPYC, Intel Xeon)."]}